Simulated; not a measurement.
{"formula": "YBi3V4O16", "space_group": "C222", "property": "band gap", "method": {"name": "HSE06, without phonons or spin–orbit coupling, but for the values that name the coupling", "program": "dft", "known_error": "In our tests on 25 oxides of early transition metals to which it gave 2 to 4 eV, HSE06 missed the measured gap, mostly an edge of absorption, by 0.4 eV on average, and was usually too wide."}, "notes": ["Whether the gap is direct is left open, since the calculated cell is nearly 2 copies of a smaller one, whose bands it folds together.", "The change that spin–orbit coupling makes to the gap is from HSE06 made self-consistent with it."], "values": {"band_gap_eV": 3.95, "gap_type": null, "least_direct_gap_eV": null, "band_gap_with_spin_orbit_eV": 3.69}, "structure": {"cell": {"a": 6.401, "b": 10.256, "c": 10.285}, "sites": [["Y", "2a", 0, 0, 0], ["Bi", "2c", 0.5, 0, 0.5], ["Bi", "4k", 0.25, 0.25, 0.2472], ["V", "2b", 0, 0.5, 0], ["V", "2d", 0, 0, 0.5], ["V", "4k", 0.25, 0.25, 0.7556], ["O", "8l", 0.0811, 0.1574, 0.8463], ["O", "8l", 0.0814, 0.3408, 0.6635], ["O", "8l", 0.17, 0.0911, 0.4093], ["O", "8l", 0.174, 0.4106, 0.0893]], "relaxed_in": "r²SCAN", "starting_structure": "a guess, made by putting other elements into another crystal's structure, and relaxing or resizing it with learned potentials"}, "ground_state": {"method": "r²SCAN", "program": "dft", "energy_above_hull_meV_per_atom": 3, "band_gap_eV": 3.04, "band_gap_with_spin_orbit_eV": 2.84, "magnetic_order": "none"}, "run_times": {"this_property": ["HSE06 single point with band energies, 2 runs (24 atoms): 41 s (16 k-points, bands at 3 k-points) and 51 s (18 k-points, bands at 6 k-points) on 16 vCPUs (AMD EPYC).", "HSE06+SOC single point with band energies (24 atoms, 16 k-points, bands at 3 k-points): 4.1 min on 32 vCPUs (AMD EPYC).", "Together these used 2.6 vCPU-hours."]}}